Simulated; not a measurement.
{"series": "Paramagnetic defects on a site of N in wurtzite AlN, at the charge 0", "what_changes": "what is there (a small v is a vacancy)", "about": "These values are gathered from the members' own records, and the series may have further members that aren't given here. A pair of members is compared in the methods that have both. The methods disagree on it if two put it in opposite orders, each by more than any stated margin, and it's otherwise too close to tell if one is within that margin. Signs are counted likewise. A percentage is null where the mean size is within the margin. Agreement between methods doesn't show that they're right.", "quantities": [{"quantity": "the principal hyperfine coupling of ²⁷Al, for the shell and along the axis where it's largest in HSE06, in MHz", "methods_and_checks": ["These are calculated by DFT in VASP, in HSE06, a dielectric-dependent PBE0, r²SCAN and PBEsol, all at HSE06's static structure, with no spin–orbit coupling. Even in the hybrids, a small isotropic part can be off by tens of per cent or more for that reason, as each record's tests on radicals show. Each cell has one k-point. For the same spin density a coupling goes as 1/S. Against measured couplings, HSE06's median error in size was 7% for nuclei other than transition-metal guests' own, which passed our check, and 39% for those, which missed it: d³ and d⁵ ions were too small, and the d⁷ and d⁸ ions of Co, Ni and Cu too large."], "members": [{"member": "Al_N, S = 1", "HSE06": 142.0, "DD-PBE0": 142.0, "r²SCAN": 144.0, "PBEsol": 130.0}, {"member": "C_N, S = 1/2", "HSE06": 87.8, "DD-PBE0": 87.8, "r²SCAN": 83.0, "PBEsol": 70.4}, {"member": "Ge_N, S = 1/2", "HSE06": 143.0, "DD-PBE0": 143.0, "r²SCAN": 140.0, "PBEsol": 123.0}, {"member": "O_N, S = 1/2", "note": "never the lowest charge", "HSE06": 234.0, "DD-PBE0": 234.0, "r²SCAN": 226.0, "PBEsol": 214.0}, {"member": "S_N, S = 1/2", "note": "In PBEsol this coupling differs between the one k-point and a mesh by 11% of the larger.", "HSE06": 282.0, "DD-PBE0": 282.0, "r²SCAN": 281.0, "PBEsol": 241.0}, {"member": "Se_N, S = 1/2", "note": "In PBEsol this coupling differs between the one k-point and a mesh by 11% of the larger.", "HSE06": 322.0, "DD-PBE0": 322.0, "r²SCAN": 321.0, "PBEsol": 275.0}, {"member": "Si_N, S = 1/2", "HSE06": 143.0, "DD-PBE0": 143.0, "r²SCAN": 140.0, "PBEsol": 123.0}, {"member": "v_N, S = 1/2", "HSE06": 226.0, "DD-PBE0": 226.0, "r²SCAN": 238.0, "PBEsol": 222.0}], "agreement": {"margin": 1.0, "all methods": {"on_each_member's_sign": {"agree": 8, "disagree": 0}, "on_each_pair's_order": {"agree": 24, "disagree": 1, "too_close_to_tell": 3}}, "DD-PBE0 against HSE06": {"on_each_member's_sign": {"agree": 8, "disagree": 0}, "on_each_pair's_order": {"agree": 25, "disagree": 0, "too_close_to_tell": 3}, "mean_difference": 0.0, "mean_absolute_difference_as_percent_of_the_mean_size": 0.0, "mean_absolute_difference_in_changes_between_members_as_percent_of_their_mean_size": 0.0}, "r²SCAN against HSE06": {"on_each_member's_sign": {"agree": 8, "disagree": 0}, "on_each_pair's_order": {"agree": 24, "disagree": 1, "too_close_to_tell": 3}, "mean_difference": -0.85, "mean_absolute_difference_as_percent_of_the_mean_size": 2.2, "mean_absolute_difference_in_changes_between_members_as_percent_of_their_mean_size": 6.8}, "PBEsol against HSE06": {"on_each_member's_sign": {"agree": 8, "disagree": 0}, "on_each_pair's_order": {"agree": 24, "disagree": 1, "too_close_to_tell": 3}, "mean_difference": -22.7, "mean_absolute_difference_as_percent_of_the_mean_size": 11.5, "mean_absolute_difference_in_changes_between_members_as_percent_of_their_mean_size": 16.8}}}, {"quantity": "the principal hyperfine coupling of ¹⁴N, for the shell and along the axis where it's largest in HSE06, in MHz", "methods_and_checks": ["These are calculated by DFT in VASP, in HSE06, a dielectric-dependent PBE0, r²SCAN and PBEsol, all at HSE06's static structure, with no spin–orbit coupling. Even in the hybrids, a small isotropic part can be off by tens of per cent or more for that reason, as each record's tests on radicals show. Each cell has one k-point. For the same spin density a coupling goes as 1/S. Against measured couplings, HSE06's median error in size was 7% for nuclei other than transition-metal guests' own, which passed our check, and 39% for those, which missed it: d³ and d⁵ ions were too small, and the d⁷ and d⁸ ions of Co, Ni and Cu too large."], "members": [{"member": "Al_N, S = 1", "HSE06": 11.9, "DD-PBE0": 11.9, "r²SCAN": 13.0, "PBEsol": 11.2}, {"member": "C_N, S = 1/2", "HSE06": 14.3, "DD-PBE0": 14.2, "r²SCAN": 16.0, "PBEsol": 12.8}, {"member": "Ge_N, S = 1/2", "HSE06": 20.5, "DD-PBE0": 20.5, "r²SCAN": 22.7, "PBEsol": 18.2}, {"member": "O_N, S = 1/2", "note": "never the lowest charge", "HSE06": 35.6, "DD-PBE0": 35.6, "r²SCAN": 37.1, "PBEsol": 34.3}, {"member": "S_N, S = 1/2", "HSE06": 41.2, "DD-PBE0": 41.2, "r²SCAN": 42.7, "PBEsol": 39.4}, {"member": "Se_N, S = 1/2", "HSE06": 40.4, "DD-PBE0": 40.4, "r²SCAN": 41.8, "PBEsol": 38.3}, {"member": "Si_N, S = 1/2", "HSE06": 21.2, "DD-PBE0": 21.2, "r²SCAN": 23.4, "PBEsol": 18.9}, {"member": "v_N, S = 1/2", "HSE06": 30.6, "DD-PBE0": 30.6, "r²SCAN": 32.9, "PBEsol": 29.7}], "agreement": {"margin": 1.0, "all methods": {"on_each_member's_sign": {"agree": 8, "disagree": 0}, "on_each_pair's_order": {"agree": 26, "disagree": 0, "too_close_to_tell": 2}}, "DD-PBE0 against HSE06": {"on_each_member's_sign": {"agree": 8, "disagree": 0}, "on_each_pair's_order": {"agree": 26, "disagree": 0, "too_close_to_tell": 2}, "mean_difference": -0.0125, "mean_absolute_difference_as_percent_of_the_mean_size": 0.0, "mean_absolute_difference_in_changes_between_members_as_percent_of_their_mean_size": 0.2}, "r²SCAN against HSE06": {"on_each_member's_sign": {"agree": 8, "disagree": 0}, "on_each_pair's_order": {"agree": 26, "disagree": 0, "too_close_to_tell": 2}, "mean_difference": 1.74, "mean_absolute_difference_as_percent_of_the_mean_size": 6.4, "mean_absolute_difference_in_changes_between_members_as_percent_of_their_mean_size": 3.8}, "PBEsol against HSE06": {"on_each_member's_sign": {"agree": 8, "disagree": 0}, "on_each_pair's_order": {"agree": 26, "disagree": 0, "too_close_to_tell": 2}, "mean_difference": -1.61, "mean_absolute_difference_as_percent_of_the_mean_size": 6.0, "mean_absolute_difference_in_changes_between_members_as_percent_of_their_mean_size": 5.4}}}]}